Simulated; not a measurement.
{"reaction": "SiHCl2I + HI → SiHClI2 + HCl", "what": "Protolysis in the gas: the I of HI takes the place of Cl on Si, and that leaves with its H.", "about": "One reaction of two uncharged molecules in the gas. The first is a precursor for atomic layer or chemical vapour deposition, a fragment of one or the product of its earlier exchanges, and the other a co-reactant, etchant, by-product or radical that it may meet. Such reactions run where doses overlap, and are only analogues of those on a surface. The reaction was listed by rule, so the same pair may react faster in another way, and its molecules may never have been made. Each is taken as a monomer, though some, such as BH3 and many of Al's, dimerise. Formulas show which atoms are joined, and no multiple bonds.", "method": {"program": "PySCF 2.15.1, in Gaussian basis sets with density fitting. Elements beyond Kr have scalar-relativistic core potentials, and lighter ones no relativity.", "search": "The learned potential OrbMol-v2 searched each molecule's shapes, conformers and spins. It sought the path from random guesses with the bonds half made, and by drawing the free molecules together, and followed each saddle down on both sides. Isomers of one complex are taken to interconvert freely.", "structures": "The lowest few forms of each molecule and the lowest path's saddles were relaxed in ωB97X-D3(BJ), in def2-TZVP with def2-SVP on C and H. So were that path's intermediates, and the reactants' complex and the deepest one where the potential binds them by over 34 kJ/mol, in one whole spin. That functional also gave the harmonic vibrations (by finite differences), the dipoles, the Mayer bond orders and the Hirshfeld charges, whose free atoms are spherical, spin-restricted Hartree–Fock ones.", "energies": "Single points on those structures in def2-TZVPD, with no counterpoise correction. ωB97M-V is the main method, and each molecule has the spin that is lowest in it. Open shells are unrestricted, and so is a singlet saddle, pair's complex or molecule with a partly filled d shell, where ωB97X-D3(BJ) finds that lower. Those states were tested for stability only in that functional, from which the others start. The d⁰ molecules of Cr, Ru and Os were tested too, unless a doubt says otherwise, but are taken as open shells only where all four functionals prefer that by 8 kJ/mol or more, since exact exchange favours it. Other singlet molecules are restricted and untested. r²SCAN has no exact exchange, and usually puts barriers too low. Spin–orbit coupling is left out, but for the levels of free O, OH and halogen atoms, which are from separate first-order PBE0 runs in our DFT code.", "CCSD(T)": "On restricted Hartree–Fock orbitals with a frozen core, in def2-TZVPP, plus MP2's change on going to def2-QZVPP. It isn't extrapolated to a complete basis. Transition metals' outer s and p shells, and the d shells of Ga to Br and In to I, are correlated in these valence bases with no counterpoise correction, which overbinds their saddles and complexes (by up to 26 kJ/mol, or 39%, in a few tests in MP2).", "thermal_terms": "Ideal gases at 1 bar, of rigid rotors with unscaled harmonic vibrations, each in one conformer. The entropy of modes under about 100 cm⁻¹ is damped by Grimme's formula. All the methods share these terms.", "rates": "Transition-state theory from the free reactants over each saddle, with Eckart's tunnelling. That is in series with their meeting, as hard spheres 5 Å across, and with the products' parting, by detailed balance with such a meeting (or for a single product, with its falling apart at kT/h). They're forward rates, in the limit of high pressure, with any complex in a steady state. An error of 10 kJ/mol changes one eightfold at 300 °C. The shared entropies' error can be tenfold too, and isn't in the spread."}, "known_errors": ["Against measurements on small molecules, ωB97M-V missed three of our five marks. Its reaction enthalpies are off by 7 kJ/mol on average (8%) in 27 cases with no transition metal, which passed, and by 20 (24%) in 14 with one, which missed. Its 16 rates of abstraction are off threefold on average, which passed. Its 12 other rates are off twentyfold, and their changes between like cases by 106%, which missed. The worst are its only two of transition metals: Ti(NMe2)4 with NH3 is ten million times too slow, for no known reason, and Fe(CO)4 with H2, which changes spin, 20,000 times too fast. Its 20 activation energies are off by 7 kJ/mol (42%), which missed. In that order CCSD(T), which lacks that Ti case, is off by 6%, 16%, elevenfold, eightfold and 21%. Four more cases have no calculated rate. Nearly all the rates are of silanes and germanes, and none is of Mo, W, Ru, Rh or Ir, nor of an exchange between centres, a silylation, an addition to an oxo or a transfer of O.", "In 47 random cases with a rate, most of them small, a separate search from other random starts gave one over ten times higher in 1 (2%), by 300,000 times, and over ten times lower in 2.", "DFT refines only the potential's lowest saddle for a stage, unless that fails. "], "molecules": {"SiHCl2I": {"spin": "singlet", "reacting_bonds": ["Si–Cl 2.03 Å, order 1.22"], "charges_e": ["Si +0.30"], "dipole_D": 0.76, "symmetry_number": 1}, "HI": {"spin": "singlet", "reacting_bonds": ["H–I 1.61 Å, order 0.99"], "dipole_D": 0.51, "symmetry_number": 1}, "SiHClI2": {"spin": "singlet", "reacting_bonds": ["Si–I 2.40 Å, order 1.21"], "charges_e": ["Si +0.25"], "dipole_D": 0.63, "symmetry_number": 1}, "HCl": {"spin": "singlet", "reacting_bonds": ["H–Cl 1.28 Å, order 0.99"], "dipole_D": 1.26, "symmetry_number": 1}}, "reaction_enthalpy_at_298_K_kJ_mol": {"ωB97M-V": 18.9, "PW6B95-D3(BJ)": 14.7, "PBE0-D3(BJ)": 12.3, "r²SCAN-D4": 17.7, "CCSD(T)": 14.6, "range": "6.6 kJ/mol, 42% of their mean size", "signs": "agree"}, "of_which_zero_point_kJ_mol": 1.5, "reaction_entropy_at_298_K_J_mol_K": -1.6, "ωB97M-V_reaction_free_energy_at_1_bar_kJ_mol": {"100 °C": 19.7, "200 °C": 20.1, "300 °C": 20.5, "400 °C": 21.0}, "paths": [{"whole_spin": "singlet", "tries": 192, "path": "The lowest found. A lower one may exist.", "stages": [{"saddle_between": "the reactants' complex and the products' complex, by descents in DFT", "imaginary_mode_cm-1": "320i", "enthalpy_over_the_free_reactants_at_298_K_kJ_mol": {"ωB97M-V": 164.9, "PW6B95-D3(BJ)": 152.2, "PBE0-D3(BJ)": 141.4, "r²SCAN-D4": 146.1, "CCSD(T)": 166.6, "range": "25.2 kJ/mol, 16% of their mean size", "signs": "agree"}, "of_which_zero_point_kJ_mol": 1.0, "entropy_at_298_K_J_mol_K": -144.5, "parting": ["Si–Cl 2.35 Å, order 0.65", "H–I 2.11 Å, order 0.28"], "forming": ["Si–I 2.74 Å, order 0.72", "H–Cl 1.38 Å, order 0.70"], "charge_on_the_first_reactants_atoms_e": 0.07, "structure_Å": "Cl 0.00 0.00 0.00; Si -1.61 -0.77 1.10; H -2.67 -0.02 0.43; Cl -0.90 -2.87 0.34; I -0.87 -0.26 3.33; I -3.62 -2.39 2.00; H -2.03 -3.33 0.98"}]}], "rates": {"°C": [100, 200, 300, 400], "log10_rate_constant_cm3_per_molecule_and_s": {"ωB97M-V": [-37.1, -32.1, -28.8, -26.4], "PW6B95-D3(BJ)": [-35.3, -30.6, -27.6, -25.4], "PBE0-D3(BJ)": [-33.8, -29.5, -26.6, -24.6], "r²SCAN-D4": [-34.4, -30.0, -27.0, -25.0], "CCSD(T)": [-37.3, -32.2, -28.9, -26.6], "range": [3.5, 2.7, 2.3, 2.0]}, "ωB97M-V_log10_chance_per_collision": [-27.5, -22.5, -19.2, -16.9], "ωB97M-V_limited_at_300_°C_by": "a saddle", "ωB97M-V_tunnelling_factor_at_the_highest_saddle": [1.1, 1.0, 1.0, 1.0]}, "run_times": ["search over shapes, conformers and spins, with the learned potential OrbMol-v2, 4 runs (2 to 5 atoms): 7 to 21 s each on 4 vCPUs (AMD EPYC, Intel Xeon).", "ωB97X-D3(BJ) relaxations and vibrations, and single points in four functionals, in PySCF, 2 runs (5 atoms): 113 to 156 s each on 8 vCPUs (AMD EPYC, Intel Xeon).", "ωB97X-D3(BJ) relaxations and vibrations, and single points in four functionals, in PySCF, 2 runs (2 atoms): 8 to 11 s each on 4 vCPUs (AMD EPYC).", "search for a reaction's path, with the learned potential OrbMol-v2, 2 runs (7 atoms): 103 to 239 s each on 16 vCPUs (AMD EPYC, Intel Xeon).", "ωB97X-D3(BJ) saddle search and vibrations, and single points in four functionals, in PySCF (7 atoms): 1,993 s on 8 vCPUs (Intel Xeon).", "CCSD(T) in a triple-zeta basis, and MP2 in that and a quadruple-zeta one, in PySCF (7 atoms): 720 s on 16 vCPUs (AMD EPYC).", "CCSD(T) in a triple-zeta basis, and MP2 in that and a quadruple-zeta one, in PySCF, 2 runs (5 atoms): 155 to 281 s each on 8 vCPUs (AMD EPYC).", "CCSD(T) in a triple-zeta basis, and MP2 in that and a quadruple-zeta one, in PySCF, 2 runs (2 atoms): 4 to 5 s each on 4 vCPUs (AMD EPYC)."]}